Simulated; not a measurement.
{"series": "The ideal strength of LiNbO3-type crystals in shear on (0 0 0 1) along [1 -1 0 0]", "what_changes": "the crystal", "about": "These values are gathered from the members' own records, and the series may have further members that aren't given here. A pair of members is compared in the methods that have both. The methods disagree on it if two put it in opposite orders, each by more than any stated margin, and it's otherwise too close to tell if one is within that margin. Signs are counted likewise. A percentage is null where the mean size is within the margin. Agreement between methods doesn't show that they're right.", "quantities": [{"quantity": "the peak stress, in GPa", "methods_and_checks": ["The ideal strength is the first peak of the true stress against the engineering strain, along a path that keeps the cell's periodicity and the symmetry that the load leaves. It is an upper bound for a crystal with no defects, and real ones usually fail far below it. Each functional followed its own path in VASP 6.6.1 (a patched build), but any value of HSE06's is an estimate from a single point. On the cases calculated so far, the main method missed its check against published measurements, most of them taken from abstracts or at second hand: a crystal's lowest limit in shear differed from the stress at an indenter's first pop-in by 38% (1.9 GPa) at the median of 22 crystals, and was the higher in 12, and the order was right in 83% of the pairs whose measurements differ by over 30%."], "members": [{"member": "LiNbO3-type LiNbO3", "r2SCAN": 6.3, "PBEsol": 6.08, "RPBE": 2.3, "HSE06": 5.09}, {"member": "LiNbO3-type LiTaO3", "r2SCAN": 8.54, "PBEsol": 8.2, "RPBE": 4.19, "HSE06": 7.59}], "agreement": {"margin": 0.2, "all methods": {"on_each_member's_sign": {"agree": 2, "disagree": 0}, "on_each_pair's_order": {"agree": 1, "disagree": 0}}, "PBEsol against r2SCAN": {"on_each_member's_sign": {"agree": 2, "disagree": 0}, "on_each_pair's_order": {"agree": 1, "disagree": 0}, "mean_difference": -0.28, "mean_absolute_difference_as_percent_of_the_mean_size": 3.8, "mean_absolute_difference_in_changes_between_members_as_percent_of_their_mean_size": 5.4}, "RPBE against r2SCAN": {"on_each_member's_sign": {"agree": 2, "disagree": 0}, "on_each_pair's_order": {"agree": 1, "disagree": 0}, "mean_difference": -4.17, "mean_absolute_difference_as_percent_of_the_mean_size": 56.3, "mean_absolute_difference_in_changes_between_members_as_percent_of_their_mean_size": 15.6}, "HSE06 against r2SCAN": {"on_each_member's_sign": {"agree": 2, "disagree": 0}, "on_each_pair's_order": {"agree": 1, "disagree": 0}, "mean_difference": -1.08, "mean_absolute_difference_as_percent_of_the_mean_size": 14.6, "mean_absolute_difference_in_changes_between_members_as_percent_of_their_mean_size": 11.6}}}, {"quantity": "the strain at the peak, in per cent", "methods_and_checks": ["The ideal strength is the first peak of the true stress against the engineering strain, along a path that keeps the cell's periodicity and the symmetry that the load leaves. It is an upper bound for a crystal with no defects, and real ones usually fail far below it. Each functional followed its own path in VASP 6.6.1 (a patched build), but any value of HSE06's is an estimate from a single point. On the cases calculated so far, the main method missed its check against published measurements, most of them taken from abstracts or at second hand: a crystal's lowest limit in shear differed from the stress at an indenter's first pop-in by 38% (1.9 GPa) at the median of 22 crystals, and was the higher in 12, and the order was right in 83% of the pairs whose measurements differ by over 30%."], "members": [{"member": "LiNbO3-type LiNbO3", "r2SCAN": 15.8, "PBEsol": 14.0, "RPBE": 10.5}, {"member": "LiNbO3-type LiTaO3", "r2SCAN": 14.0, "PBEsol": 14.0, "RPBE": 10.5}], "agreement": {"margin": 2.0, "all methods": {"on_each_member's_sign": {"agree": 2, "disagree": 0}, "on_each_pair's_order": {"agree": 0, "disagree": 0, "too_close_to_tell": 1}}, "PBEsol against r2SCAN": {"on_each_member's_sign": {"agree": 2, "disagree": 0}, "on_each_pair's_order": {"agree": 0, "disagree": 0, "too_close_to_tell": 1}, "mean_difference": -0.9, "mean_absolute_difference_as_percent_of_the_mean_size": 6.0, "mean_absolute_difference_in_changes_between_members_as_percent_of_their_mean_size": null}, "RPBE against r2SCAN": {"on_each_member's_sign": {"agree": 2, "disagree": 0}, "on_each_pair's_order": {"agree": 0, "disagree": 0, "too_close_to_tell": 1}, "mean_difference": -4.4, "mean_absolute_difference_as_percent_of_the_mean_size": 29.5, "mean_absolute_difference_in_changes_between_members_as_percent_of_their_mean_size": null}}}]}